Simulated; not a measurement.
{"material": "P6₃/mmc Cr₂AlC(0001) on P31c Ge₃N₄(10-10)", "family": "metals on semiconductors and insulators", "design": {"substrate": "Ge3N4", "film": "Cr2AlC", "fit": 1}, "method": "One abrupt interface between two stoichiometric slabs in vacuum, at 0 K, with the film strained to the substrate. Indices are on the axes of each space group's standard setting. Each crystal was relaxed beforehand in r²SCAN+rVV10 in VASP. The learned potential PET-MAD ranked its faces and endings, and with D3 chose the arrangement, and but for magnetic metals and some other magnets set the film's thinning and inner displacements and each slab's far face, which DFT holds as they are. r²SCAN+rVV10 in our DFT code (PAW, 480 eV, dipole correction) relaxed up to 6 Å on each side of the interface, and the same atoms of each slab alone, for up to three pairs of endings. The values are those of the pair with the highest work of separation less the cost of its two cuts, which is the potential's less what the bare slabs gain in DFT. Band edges are those of the unstrained bulk crystals in HSE06, plus any spin–orbit shift from r²SCAN in VASP, lined up by the atoms' potentials in each slab's middle, and followed to the interface along any field there.", "check_against_measurements": {"summary": "The barriers were compared with published measurements on 249 pairs, whatever face was measured and with a pair's two barriers related by its measured gap, and were 0.45 eV off for electrons and 0.53 for holes (root mean square), with the largest misses on wide gaps. Their differences between two substrates under one metal beat predicting none, though for electrons only narrowly without the gaps of over 5 eV, but those between two metals on one substrate didn't: they were 0.44 eV off against 0.38, though 70% of those measured at 0.2 eV or more had the right sign. The works were compared with those of 62 pairs, mostly from liquid drops on ceramics or glass and then raised by 28% (the median by which the solid metals' calculated surface energies exceed their liquids' measured surface tensions), and were 0.76 J/m² too high on average, most of all on nitrides, SiC and diamond, and their differences were worse than predicting none (1.04 against 0.54 J/m²). The dipole is unchecked. Where two metals' barriers were calculated to differ by 0.65 eV or more, the measured difference was typically a third of that, so a ranking of metals is the calculation's, and may not hold in real contacts. The 25 electron barriers that were calculated at 0.6 eV or less, with 1.5 eV or more for holes, were 0.5 eV too low on average. About a fifth of the library was added after this comparison: most of its magnets, ordered alloys and semimetals, every crystal of over 24 atoms, and those with Pr, Nd or a noble gas. Eleven electron barriers with those metals, seven of them Cr's, were then 0.77 eV off, or 0.43 without Cr on BN, which was 2.2 eV too low. Three more were stopped unfinished.", "properties": {"electron barrier": {"bar": "missed, with an error in a change of substrate of 0.63 eV, against a bar of 0.40 and 1.31 for predicting no change", "least_change_taken_as_resolved": "0.65 eV"}, "hole barrier": {"bar": "missed, with an error in a change of substrate of 0.80 eV, against a bar of 0.40 and 1.71 for predicting no change", "least_change_taken_as_resolved": "0.8 eV"}}, "failed": {"a barrier's change between two metals on one substrate": "an error of 0.44 eV, against a bar of 0.40 and 0.38 for predicting no change", "work of separation": "an error in a change of 1.04 J/m², against a bar of 0.45 and 0.54 for predicting no change"}}, "known_limit": "Against measurements of liquid metals on crystals with a gap, this method's works of separation did worse than predicting no change. They are those of ideal, clean faces, and can be many times the measured ones, above all on diamond, SiC and nitrides.", "warnings": ["Cr₂AlC is taken to have no magnetic order, and so has no spin here, whether or not r²SCAN would give it a moment.", "Only those faces of Ge₃N₄ that have small cells were tried, so it may have one of lower energy.", "Nothing tests how far the two crystals would react in time, or whether this interface could be grown. Other faces, endings or oxygen contents can give very different values."], "caution": "Some of these results are doubtful; see the notes after them.", "substrate": {"formula": "Ge3N4", "space_group": "P31c", "lattice_lengths_A": [8.207, 8.207, 5.936], "face": "(10-10)", "cells_in_the_ending": 1, "outer_planes_before_relaxing": "Ge, GeN at 0.7 Å, N₄ at 1.3 Å, Ge at 1.8 Å (the cut goes through a plane of Ge₂, and leaves it partly filled, with Ge)", "on_the_relaxed_bare_face": "each element's outermost atom lies at a depth of 0.0 Å for Ge and 0.1 Å for N", "hse06_gap_eV": 3.82, "r2scan_rvv10_gap_without_spin_orbit_coupling_eV": 2.77, "spin_orbit_coupling_included": true, "bare_ionisation_energy_eV": 6.61, "bare_electron_affinity_eV": 2.79}, "film": {"formula": "Cr2AlC", "space_group": "P6_3/mmc", "lattice_lengths_A": [2.824, 2.824, 12.603], "face": "(0001)", "cells_in_the_ending": 1, "outer_planes_before_relaxing": "Cr, C at 1.1 Å, Cr at 2.1 Å", "on_the_relaxed_bare_face": "each element's outermost atom lies at a depth of 0.0 Å for Cr, 1.0 Å for C and 4.2 Å for Al", "note": "The lattice lengths are the unstrained crystal's, and the bare levels the strained film's.", "bare_work_function_eV": 4.71}, "fit": "14 cells of Cr₂AlC(0001) on 2 of Ge₃N₄(10-10), with [10-10] along [1-213], in 97.4 Å² and 280 atoms; the film is strained by +5.0% and −4.0% in the plane and −0.4% along its normal", "values": {"electron_barrier_eV": 1.08, "hole_barrier_eV": 2.74, "work_of_separation_J_per_m2": 3.07, "shortest_distance_across_A": 1.96, "interface_dipole_eV": 0.84}, "standard_errors": {"electron_barrier_eV": 0.08, "hole_barrier_eV": 0.08, "interface_dipole_eV": 0.08}, "definitions": {"electron_barrier_eV": "The substrate's conduction edge less the Fermi level.", "hole_barrier_eV": "The Fermi level less the substrate's valence edge.", "work_of_separation_J_per_m2": "The energy to part the interface into two relaxed slabs, with the film still strained.", "shortest_distance_across_A": "The shortest distance between an atom of the substrate and one of the film.", "interface_dipole_eV": "How far joining raises the film's levels against the substrate's, from where a common vacuum level puts them.", "standard_errors": "Rough allowances for tied endings, a field in a slab, charge in r²SCAN's bands or a semimetal's gap on the k-mesh. They aren't statistical, and leave out the method's own error."}, "search": ["the learned potential PET-MAD, with D3's dispersion, relaxed 64 placings of 2 pairs of endings, and has a work of separation of 3.04 J/m² for this one", "Ge₃N₄ ends, before relaxing and in one cell of its face, in Ge, GeN at 0.7 Å, N₄ at 1.3 Å, Ge at 1.8 Å (the cut goes through a plane of Ge₂, and leaves it partly filled, with Ge)", "Cr₂AlC ends, before relaxing and in one cell of its face, in Cr, C at 1.1 Å, Cr at 2.1 Å"], "other_endings": ["in the same DFT with Cr₂AlC ending in Al, Cr at 2.1 Å, which ranks 0.43 J/m² behind: electron barrier 1.83 eV, hole barrier 1.99 eV, dipole −0.05 eV and work of separation 2.60 J/m², with a bare work function of 4.57 eV for Cr₂AlC and Al–N nearest across (its joined cell's furthest atom, of Al, moved 2.86 Å; less sure, for a field in a slab, states deep in a bare slab's gap, a rearranged joined cell and the start of a reaction or of mixing)"], "bonding": "shortest distance across 1.96 Å (Cr–N, the film's atom first); contacts within 1.17 times their covalent radii and 0.7 Å of both atoms' shortest: Cr–N 13.3 per nm² at 1.96–2.39 Å, Cr–Ge 9.2 per nm² at 2.20–2.79 Å", "structure": {"cell_A": [[5.936, 8.207, 0.0], [-5.936, 8.207, 0.0], [0.0, 0.0, 46.08]], "symbols": "Ge Ge N N N N N Ge Ge Ge Ge N N N N N N Ge Ge Ge Ge N N N N N Ge Ge Ge Ge N N N N N Ge Ge Ge Ge N N N N N N Ge Ge Ge Ge N N N N N Ge Ge Ge Ge N N N N N Ge Ge Ge Ge N N N N N N Ge Ge Ge Ge N N N N N Ge Ge Ge Ge N N N N N Ge Ge Ge Ge N N N N N N Ge Ge Ge Ge N N N N N Ge Ge Ge Ge N N N N N Ge Ge Ge Ge N N N N N N Ge Ge Ge Ge N N N N N Ge Ge Ge Ge N N N N N Ge Ge Ge Ge N N N N N N Ge Ge Ge Ge N N N N N Ge Ge Al Cr C Cr Al Cr C Cr Al Cr C Cr Al Cr C Cr Al Cr C Cr Al Cr C Cr Al Cr C Cr Al Cr C Cr Al Cr C Cr Al Cr C Cr Al Cr C Cr Al Cr C Cr Al Cr C Cr Al Cr C Cr Al Cr C Cr Al Cr C Cr Al Cr C Cr Al Cr C Cr Al Cr C Cr Al Cr C Cr Al Cr C Cr Al Cr C Cr Al Cr C Cr Al Cr C Cr Al Cr C Cr Al Cr C Cr Al Cr C Cr Al Cr C Cr", "substrate_atoms": 168, "positions_from_the_learned_potential_A": [[-0.08, 9.01, 6.93], [-3.19, 10.67, 7.63], [-4.22, 9.27, 7.08], [-1.42, 9.94, 7.56], [2.25, 4.08, 7.29], [0.11, 7.28, 7.52], [3.15, 6.63, 7.91], [1.81, 7.74, 8.18], [4.75, 6.83, 8.74], [-1.25, 9.91, 9.48], [2.81, 4.95, 8.75], [-1.34, 13.37, 9.46], [-2.87, 10.74, 9.58], [1.7, 8.21, 9.95], [4.73, 8.18, 9.98], [0.21, 2.6, 9.98], [1.56, 5.28, 10.13], [-0.03, 12.58, 10.46], [-4.21, 9.93, 10.53], [1.75, 6.82, 11.11], [4.73, 7.85, 11.76], [0.26, 6.89, 12.17], [3.23, 6.92, 12.19], [-0.37, 12.31, 12.29], [-4.32, 9.98, 12.36], [-1.35, 9.43, 12.68], [-0.0, 10.64, 12.97], [-0.0, 13.73, 13.39], [-2.97, 9.63, 13.55], [2.97, 6.54, 13.98], [1.62, 5.33, 14.27], [-1.35, 14.09, 14.59], [2.6, 8.21, 14.66], [0.26, 2.81, 14.75], [-2.71, 10.99, 14.77], [1.76, 3.77, 15.23], [-1.21, 10.92, 15.83], [-1.21, 14.04, 16.42], [-2.97, 8.45, 16.44], [-1.35, 9.31, 16.71], [3.23, 6.72, 17.01], [1.77, 4.1, 17.03], [-1.2, 12.31, 17.03], [0.26, 6.72, 17.04], [-4.32, 9.31, 17.34], [-0.0, 8.45, 17.61], [1.76, 5.83, 17.64], [1.76, 2.71, 18.22], [-1.21, 11.97, 18.83], [0.26, 2.78, 19.28], [-2.71, 11.02, 19.3], [-0.37, 8.21, 19.4], [1.62, 5.88, 19.47], [-1.35, 13.54, 19.79], [-0.0, 14.75, 20.08], [-0.0, 9.63, 20.5], [2.97, 5.53, 20.66], [-2.97, 10.64, 21.09], [-4.32, 9.43, 21.38], [-1.35, 9.98, 21.69], [2.6, 4.1, 21.76], [0.26, 6.92, 21.86], [3.23, 6.89, 21.88], [1.76, 7.84, 22.28], [4.74, 6.88, 22.95], [-1.18, 10.01, 23.5], [2.98, 4.5, 23.54], [-1.34, 13.53, 23.95], [-2.65, 10.96, 24.21], [-4.19, 8.2, 24.13], [-1.22, 8.28, 24.08], [0.3, 2.78, 24.01], [1.7, 5.35, 24.57], [0.04, 12.65, 24.83], [-4.21, 9.96, 24.51], [1.81, 7.01, 25.5], [4.74, 8.0, 25.97], [0.32, 7.26, 26.54], [3.21, 7.21, 26.8], [-0.04, 12.32, 26.69], [-4.1, 10.07, 26.36], [-1.32, 9.63, 26.55], [0.33, 10.48, 26.97], [-2.51, 11.08, 26.53], [-0.08, 0.8, 6.93], [2.75, 10.67, 7.63], [1.71, 9.27, 7.08], [4.51, 9.94, 7.56], [2.25, 12.29, 7.29], [0.11, 15.49, 7.52], [-2.79, 6.63, 7.91], [-4.12, 7.74, 8.18], [-1.19, 6.83, 8.74], [4.68, 9.91, 9.48], [-3.12, 4.95, 8.75], [-1.34, 5.16, 9.46], [3.07, 10.74, 9.58], [-4.24, 8.21, 9.95], [-1.21, 8.18, 9.98], [0.21, 10.81, 9.98], [1.56, 13.49, 10.13], [-0.03, 4.37, 10.46], [1.73, 9.93, 10.53], [-4.18, 6.82, 11.11], [-1.2, 7.85, 11.76], [0.26, 15.09, 12.17], [-2.71, 6.92, 12.19], [-0.37, 4.1, 12.29], [1.62, 9.98, 12.36], [4.58, 9.43, 12.68], [-0.0, 2.44, 12.97], [-0.0, 5.53, 13.39], [2.97, 9.63, 13.55], [-2.97, 6.54, 13.98], [1.62, 13.54, 14.27], [-1.35, 5.88, 14.59], [-3.34, 8.21, 14.66], [0.26, 11.02, 14.75], [3.23, 10.99, 14.77], [1.76, 11.97, 15.23], [-1.21, 2.71, 15.83], [-1.21, 5.83, 16.42], [2.97, 8.45, 16.44], [4.58, 9.31, 16.71], [-2.71, 6.72, 17.01], [1.77, 12.31, 17.03], [-1.2, 4.1, 17.03], [0.26, 14.92, 17.04], [1.62, 9.31, 17.34], [-0.0, 0.25, 17.61], [-4.17, 5.83, 17.64], [1.76, 10.92, 18.22], [-1.21, 3.77, 18.83], [0.26, 10.99, 19.28], [3.23, 11.02, 19.3], [5.56, 8.21, 19.4], [1.62, 14.09, 19.47], [-1.35, 5.33, 19.79], [-0.0, 6.54, 20.08], [-0.0, 1.42, 20.5], [-2.97, 5.53, 20.66], [2.97, 10.64, 21.09], [1.62, 9.43, 21.38], [4.58, 9.98, 21.69], [2.6, 12.31, 21.76], [0.26, 15.12, 21.86], [-2.71, 6.89, 21.88], [-4.18, 7.85, 22.32], [-1.21, 6.9, 22.91], [-1.17, 1.81, 23.5], [-2.96, 4.49, 23.53], [-1.35, 5.33, 23.82], [3.29, 10.97, 24.22], [1.78, 8.19, 24.04], [4.72, 8.28, 24.14], [0.26, 10.97, 24.03], [1.64, 13.52, 24.53], [0.05, 4.54, 24.69], [1.73, 9.94, 24.4], [-4.17, 6.9, 25.5], [-1.25, 7.9, 25.88], [0.34, 15.42, 26.7], [-2.67, 6.94, 26.54], [-0.37, 4.31, 26.44], [1.85, 9.84, 26.18], [4.74, 9.74, 26.56], [0.25, 2.65, 26.8], [3.29, 10.97, 26.56], [0.02, 11.98, 39.15], [0.99, 13.34, 36.99], [-0.58, 13.54, 35.93], [-0.04, 11.97, 34.86], [0.94, 13.41, 32.79], [-0.08, 12.14, 30.81], [-0.57, 13.58, 29.55], [0.87, 13.08, 28.44], [-0.4, 9.05, 39.15], [0.57, 10.41, 36.99], [-1.0, 10.61, 35.93], [-0.46, 9.04, 34.86], [0.46, 10.4, 32.8], [-0.53, 8.88, 30.72], [-1.03, 10.67, 29.84], [0.62, 10.45, 29.14], [-2.95, 7.88, 39.15], [-1.97, 9.24, 36.99], [-3.55, 9.44, 35.93], [-3.0, 7.87, 34.86], [-2.09, 9.21, 32.76], [-3.0, 7.84, 30.5], [-3.54, 9.37, 29.46], [-1.81, 9.42, 28.6], [-3.37, 4.95, 39.15], [-2.4, 6.31, 36.99], [-3.97, 6.5, 35.93], [-3.43, 4.94, 34.86], [-2.45, 6.35, 32.74], [-3.4, 5.11, 30.65], [-4.02, 6.49, 29.35], [-2.45, 6.34, 28.37], [2.14, 10.22, 39.15], [3.11, 11.59, 36.99], [1.54, 11.78, 35.93], [2.08, 10.21, 34.86], [3.05, 11.65, 32.79], [2.13, 10.16, 30.9], [1.55, 11.89, 29.88], [3.05, 11.59, 28.78], [1.72, 7.29, 39.15], [2.69, 8.65, 36.99], [1.12, 8.85, 35.93], [1.66, 7.28, 34.86], [2.62, 8.58, 32.8], [1.65, 7.21, 30.66], [1.12, 8.76, 29.72], [2.64, 8.62, 28.54], [-0.83, 6.12, 39.15], [0.15, 7.48, 36.99], [-1.43, 7.68, 35.93], [-0.88, 6.11, 34.86], [0.07, 7.45, 32.77], [-0.86, 6.12, 30.54], [-1.41, 7.64, 29.4], [0.24, 7.46, 28.44], [-1.25, 3.19, 39.15], [-0.28, 4.55, 36.99], [-1.85, 4.75, 35.93], [-1.31, 3.18, 34.86], [-0.34, 4.59, 32.75], [-1.3, 3.25, 30.73], [-1.85, 4.8, 29.52], [-0.31, 4.46, 28.45], [4.26, 8.46, 39.15], [-0.7, 1.62, 36.99], [3.66, 10.02, 35.93], [4.2, 8.46, 34.86], [-0.8, 1.61, 32.76], [4.21, 8.41, 30.68], [3.59, 10.01, 29.76], [-0.85, 1.65, 28.66], [3.83, 5.53, 39.15], [4.81, 6.9, 36.99], [3.24, 7.09, 35.93], [3.78, 5.52, 34.86], [4.75, 6.87, 32.75], [3.78, 5.51, 30.63], [3.26, 7.11, 29.62], [4.82, 6.86, 28.46], [-2.52, 10.81, 39.15], [-1.55, 12.17, 36.99], [2.81, 4.16, 35.93], [-2.58, 10.8, 34.86], [-1.66, 12.19, 32.79], [-2.65, 10.84, 30.69], [2.82, 4.21, 29.51], [-1.49, 12.16, 28.48], [1.29, 4.36, 39.15], [2.27, 5.72, 36.99], [0.69, 5.92, 35.93], [1.24, 4.35, 34.86], [2.19, 5.71, 32.76], [1.25, 4.42, 30.58], [0.72, 5.89, 29.4], [2.41, 5.88, 28.47], [0.87, 1.43, 39.15], [1.84, 2.79, 36.99], [0.27, 2.99, 35.93], [0.81, 1.42, 34.86], [1.74, 2.79, 32.76], [0.83, 1.37, 30.63], [0.25, 3.0, 29.7], [1.85, 2.75, 28.64], [0.44, 14.91, 39.15], [-4.52, 8.07, 36.99], [5.78, 8.26, 35.93], [0.39, 14.9, 34.86], [-4.59, 8.06, 32.73], [0.43, 14.91, 30.58], [5.75, 8.25, 29.55], [-4.68, 8.04, 28.4]], "relaxed_positions_A": [[-0.08, 9.01, 6.93], [-3.19, 10.67, 7.63], [-4.22, 9.27, 7.08], [-1.42, 9.94, 7.56], [2.25, 4.08, 7.29], [0.11, 7.28, 7.52], [3.15, 6.63, 7.91], [1.81, 7.74, 8.18], [4.75, 6.83, 8.74], [-1.25, 9.91, 9.48], [2.81, 4.95, 8.75], [-1.34, 13.37, 9.46], [-2.87, 10.74, 9.58], [1.7, 8.21, 9.95], [4.73, 8.18, 9.98], [0.21, 2.6, 9.98], [1.56, 5.28, 10.13], [-0.03, 12.58, 10.46], [-4.21, 9.93, 10.53], [1.75, 6.82, 11.11], [4.73, 7.85, 11.76], [0.26, 6.89, 12.17], [3.23, 6.92, 12.19], [-0.37, 12.31, 12.29], [-4.32, 9.98, 12.36], [-1.35, 9.43, 12.68], [-0.0, 10.64, 12.97], [-0.0, 13.73, 13.39], [-2.97, 9.63, 13.55], [2.97, 6.54, 13.98], [1.62, 5.33, 14.27], [-1.35, 14.09, 14.59], [2.6, 8.21, 14.66], [0.26, 2.81, 14.75], [-2.71, 10.99, 14.77], [1.76, 3.77, 15.23], [-1.21, 10.92, 15.83], [-1.21, 14.04, 16.42], [-2.97, 8.45, 16.44], [-1.35, 9.31, 16.71], [3.23, 6.72, 17.01], [1.77, 4.1, 17.03], [-1.2, 12.31, 17.03], [0.26, 6.72, 17.04], [-4.32, 9.31, 17.34], [-0.0, 8.45, 17.61], [1.76, 5.83, 17.64], [1.76, 2.71, 18.22], [-1.21, 11.97, 18.83], [0.26, 2.78, 19.28], [-2.71, 11.02, 19.3], [-0.37, 8.21, 19.4], [1.62, 5.88, 19.47], [-1.35, 13.54, 19.79], [-0.0, 14.75, 20.08], [-0.0, 9.63, 20.5], [2.97, 5.53, 20.66], [-2.97, 10.64, 21.09], [-4.32, 9.43, 21.38], [-1.35, 9.98, 21.69], [2.6, 4.1, 21.76], [0.26, 6.92, 21.86], [3.23, 6.89, 21.88], [1.76, 7.83, 22.3], [4.74, 6.88, 22.97], [-1.2, 10.02, 23.51], [2.96, 4.5, 23.56], [-1.36, 13.53, 23.96], [-2.67, 10.95, 24.18], [-4.18, 8.2, 24.16], [-1.22, 8.28, 24.09], [0.29, 2.79, 24.05], [1.68, 5.37, 24.58], [0.03, 12.66, 24.89], [-4.21, 9.97, 24.55], [1.8, 7.03, 25.56], [4.75, 7.98, 25.98], [0.32, 7.27, 26.6], [3.22, 7.22, 26.84], [-0.03, 12.32, 26.75], [-4.12, 10.14, 26.39], [-1.34, 9.6, 26.59], [0.32, 10.46, 26.96], [-2.5, 11.07, 26.63], [-0.08, 0.8, 6.93], [2.75, 10.67, 7.63], [1.71, 9.27, 7.08], [4.51, 9.94, 7.56], [2.25, 12.29, 7.29], [0.11, 15.49, 7.52], [-2.79, 6.63, 7.91], [-4.12, 7.74, 8.18], [-1.19, 6.83, 8.74], [4.68, 9.91, 9.48], [-3.12, 4.95, 8.75], [-1.34, 5.16, 9.46], [3.07, 10.74, 9.58], [-4.24, 8.21, 9.95], [-1.21, 8.18, 9.98], [0.21, 10.81, 9.98], [1.56, 13.49, 10.13], [-0.03, 4.37, 10.46], [1.73, 9.93, 10.53], [-4.18, 6.82, 11.11], [-1.2, 7.85, 11.76], [0.26, 15.09, 12.17], [-2.71, 6.92, 12.19], [-0.37, 4.1, 12.29], [1.62, 9.98, 12.36], [4.58, 9.43, 12.68], [-0.0, 2.44, 12.97], [-0.0, 5.53, 13.39], [2.97, 9.63, 13.55], [-2.97, 6.54, 13.98], [1.62, 13.54, 14.27], [-1.35, 5.88, 14.59], [-3.34, 8.21, 14.66], [0.26, 11.02, 14.75], [3.23, 10.99, 14.77], [1.76, 11.97, 15.23], [-1.21, 2.71, 15.83], [-1.21, 5.83, 16.42], [2.97, 8.45, 16.44], [4.58, 9.31, 16.71], [-2.71, 6.72, 17.01], [1.77, 12.31, 17.03], [-1.2, 4.1, 17.03], [0.26, 14.92, 17.04], [1.62, 9.31, 17.34], [-0.0, 0.25, 17.61], [-4.17, 5.83, 17.64], [1.76, 10.92, 18.22], [-1.21, 3.77, 18.83], [0.26, 10.99, 19.28], [3.23, 11.02, 19.3], [5.56, 8.21, 19.4], [1.62, 14.09, 19.47], [-1.35, 5.33, 19.79], [-0.0, 6.54, 20.08], [-0.0, 1.42, 20.5], [-2.97, 5.53, 20.66], [2.97, 10.64, 21.09], [1.62, 9.43, 21.38], [4.58, 9.98, 21.69], [2.6, 12.31, 21.76], [0.26, 15.12, 21.86], [-2.71, 6.89, 21.88], [-4.18, 7.85, 22.35], [-1.21, 6.9, 22.92], [-1.17, 1.82, 23.51], [-2.98, 4.48, 23.55], [-1.36, 5.33, 23.83], [3.28, 10.95, 24.13], [1.78, 8.19, 24.05], [4.73, 8.29, 24.14], [0.25, 10.98, 24.04], [1.62, 13.52, 24.54], [0.03, 4.55, 24.75], [1.73, 9.95, 24.38], [-4.17, 6.89, 25.55], [-1.25, 7.88, 25.91], [0.33, 15.43, 26.72], [-2.68, 6.94, 26.61], [-0.4, 4.33, 26.5], [1.82, 9.82, 26.15], [4.76, 9.71, 26.6], [0.21, 2.68, 26.84], [3.24, 10.83, 26.73], [0.03, 11.92, 39.17], [1.01, 13.29, 37.02], [-0.57, 13.48, 35.96], [-0.02, 11.92, 34.89], [0.93, 13.35, 32.84], [-0.06, 12.06, 30.86], [-0.56, 13.52, 29.62], [0.91, 13.09, 28.58], [-0.39, 8.99, 39.17], [0.58, 10.36, 37.02], [-0.99, 10.55, 35.96], [-0.45, 8.98, 34.89], [0.44, 10.33, 32.85], [-0.49, 8.85, 30.8], [-1.02, 10.59, 29.86], [0.62, 10.36, 29.13], [-2.94, 7.82, 39.17], [-1.96, 9.18, 37.02], [-3.53, 9.38, 35.96], [-2.99, 7.81, 34.89], [-2.12, 9.15, 32.8], [-3.0, 7.78, 30.58], [-3.54, 9.29, 29.51], [-1.83, 9.32, 28.65], [-3.36, 4.89, 39.17], [-2.39, 6.25, 37.02], [-3.96, 6.45, 35.96], [-3.42, 4.88, 34.89], [-2.46, 6.3, 32.79], [-3.39, 5.03, 30.72], [-4.01, 6.41, 29.45], [-2.44, 6.28, 28.44], [2.15, 10.16, 39.17], [3.13, 11.53, 37.02], [1.55, 11.72, 35.96], [2.1, 10.16, 34.89], [3.04, 11.6, 32.84], [2.16, 10.11, 30.95], [1.55, 11.79, 29.91], [3.08, 11.53, 28.88], [1.73, 7.23, 39.17], [2.7, 8.6, 37.02], [1.13, 8.79, 35.96], [1.67, 7.23, 34.89], [2.61, 8.51, 32.84], [1.68, 7.13, 30.71], [1.13, 8.69, 29.78], [2.67, 8.57, 28.68], [-0.82, 6.06, 39.17], [0.16, 7.42, 37.02], [-1.41, 7.62, 35.96], [-0.87, 6.05, 34.89], [0.06, 7.38, 32.82], [-0.85, 6.06, 30.62], [-1.42, 7.59, 29.51], [0.2, 7.41, 28.56], [-1.24, 3.13, 39.17], [-0.27, 4.49, 37.02], [-1.84, 4.69, 35.96], [-1.3, 3.12, 34.89], [-0.35, 4.55, 32.8], [-1.26, 3.19, 30.8], [-1.84, 4.74, 29.62], [-0.3, 4.44, 28.54], [4.27, 8.41, 39.17], [-0.69, 1.56, 37.02], [3.67, 9.96, 35.96], [4.22, 8.4, 34.89], [-0.81, 1.54, 32.81], [4.23, 8.32, 30.76], [3.64, 9.94, 29.84], [-0.82, 1.57, 28.71], [3.85, 5.47, 39.17], [4.82, 6.84, 37.02], [3.25, 7.03, 35.96], [3.79, 5.47, 34.89], [4.74, 6.79, 32.81], [3.79, 5.45, 30.67], [3.27, 7.03, 29.65], [4.83, 6.81, 28.52], [-2.51, 10.75, 39.17], [-1.54, 12.11, 37.02], [2.83, 4.1, 35.96], [-2.57, 10.74, 34.89], [-1.69, 12.12, 32.83], [-2.63, 10.77, 30.74], [2.82, 4.13, 29.54], [-1.47, 12.11, 28.55], [1.3, 4.3, 39.17], [2.28, 5.67, 37.02], [0.71, 5.86, 35.96], [1.25, 4.29, 34.89], [2.19, 5.64, 32.81], [1.28, 4.34, 30.65], [0.71, 5.82, 29.49], [2.38, 5.77, 28.54], [0.88, 1.37, 39.17], [1.85, 2.73, 37.02], [0.28, 2.93, 35.96], [0.82, 1.36, 34.89], [1.7, 2.73, 32.8], [0.87, 1.31, 30.69], [0.26, 2.93, 29.73], [1.83, 2.67, 28.64], [0.45, 14.85, 39.17], [-4.51, 8.01, 37.02], [5.79, 8.21, 35.96], [0.4, 14.85, 34.89], [-4.61, 7.99, 32.78], [0.43, 14.85, 30.67], [5.76, 8.18, 29.62], [-4.66, 7.94, 28.5]], "largest_force_eV_per_A": 0.044}, "notes_on_the_results": {"warnings": ["The slab of Ge₃N₄ carries a field, by which its levels are put 0.53 eV lower at the interface than in its middle. The values are less sure for that.", "Alone, the slab of Ge₃N₄ has states deep in its gap, as a face that isn't fully reconstructed does. Its bare levels, the dipole and the work may therefore be far from a real surface's, and so may the line-up where the crystals hardly bond.", "The joined cell has rearranged, moving an atom of Ge in Ge₃N₄ by 1.9 Å, and another search could end elsewhere."]}, "run_times": ["structure search with the learned potential PET-MAD and D3 (280 atoms): 837 s on 16 vCPUs (Intel Xeon).", "r²SCAN+rVV10 potentials and edges of a bulk crystal in our DFT code (28 atoms): 26 s on 16 vCPUs (AMD EPYC).", "HSE06 band edges of a bulk crystal in our DFT code (28 atoms): 16 s on 60 vCPUs (AMD EPYC).", "r²SCAN+rVV10 relaxation of a slab in our DFT code, 5 runs (112 to 280 atoms): 41 to 1,163 s each on 16 vCPUs (AMD EPYC).", "r²SCAN+rVV10 single point of a slab in our DFT code, 2 runs (280 atoms): 527 to 986 s each on 60 vCPUs (AMD EPYC, Intel Xeon).", "r²SCAN+rVV10 single point of a slab in our DFT code, 3 runs (112 to 168 atoms): 72 to 227 s each on 16 vCPUs (AMD EPYC, Intel Xeon)."]}